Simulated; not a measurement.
{"series": "Pairs of Mg on a site of Ga with a defect between the sites in zinc-blende GaAs, at the charge 0", "what_changes": "the partner", "about": "These values are gathered from the members' own records, and the series may have further members that aren't given here. A pair of members is compared in the methods that have both. The methods disagree on it if two put it in opposite orders, each by more than any stated margin, and it's otherwise too close to tell if one is within that margin. Signs are counted likewise. A percentage is null where the mean size is within the margin. Agreement between methods doesn't show that they're right.", "quantities": [{"quantity": "the relaxation volume, in Å³", "methods_and_checks": ["Plane-wave PAW DFT, from supercells' stresses, with each method on its own lattice. Against measurements, and as a share of their mean size, HSE06 missed the volumes of 12 dopants in Si, Ge, GaAs and diamond by 20% on average, the pressure shifts of 16 levels in Si, Ge, GaAs and InP by 19%, and the traceless dipoles of 6 defects in Si and diamond by 26%, with every clear sign right. Most of those levels' shifts are largely the band's own. No other host was checked, and so no oxide or nitride."], "members": [{"member": "an interstitial H", "HSE06": 16.5, "DD-r²SCAN": 16.0, "r²SCAN": 16.1}, {"member": "an interstitial Li", "HSE06": 14.4, "DD-r²SCAN": 14.7, "r²SCAN": 14.8}], "agreement": {"margin": 0.7, "all methods": {"on_each_member's_sign": {"agree": 2, "disagree": 0}, "on_each_pair's_order": {"agree": 1, "disagree": 0}}, "DD-r²SCAN against HSE06": {"on_each_member's_sign": {"agree": 2, "disagree": 0}, "on_each_pair's_order": {"agree": 1, "disagree": 0}, "mean_difference": -0.1, "mean_absolute_difference_as_percent_of_the_mean_size": 2.6, "mean_absolute_difference_in_changes_between_members_as_percent_of_their_mean_size": 38.1}, "r²SCAN against HSE06": {"on_each_member's_sign": {"agree": 2, "disagree": 0}, "on_each_pair's_order": {"agree": 1, "disagree": 0}, "mean_difference": 0.0, "mean_absolute_difference_as_percent_of_the_mean_size": 2.6, "mean_absolute_difference_in_changes_between_members_as_percent_of_their_mean_size": 38.1}}}]}